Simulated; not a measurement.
{"property": "ideal tensile strength", "host": "InP", "host_structure": "zinc-blende", "load": "tension along [1 1 1]", "guest": "C on 1 of 8 In sites", "cell": "In7CP8", "series": ["The ideal strength of zinc-blende InP in tension along [1 1 1], with a guest on 1 of 8 In sites", "The ideal strength of zinc-blende InP in tension along [1 1 1], by its share of C on In sites"], "definition": "The crystal is stretched along [1 1 1], which is z, with its atoms and the other five stresses relaxed. The x axis is along [1 -1 0]. The guests form an ordered, neutral superlattice, whether or not so much would dissolve. Its planes of guests can set the peak, so a random solution's strength may be quite different. The ideal strength is the first peak of the true stress against the engineering strain, along a path that keeps the cell's periodicity and the symmetry that the load leaves. It is an upper bound for a crystal with no defects, and real ones usually fail far below it.", "method": "r²SCAN, PBEsol and RPBE each relaxed the crystal and followed its own path, in VASP 6.6.1 (a patched build), in a cell of 16 atoms with 216 k-points and Gaussian smearing of 0.1 eV. All values are from plane waves to 600 eV and the PAW datasets In_d_GW, C_GW_new and P_h. Stresses were corrected for the basis's Pulay stress. An optimiser of ours relaxed whatever the load's symmetry leaves free, until what was left should change the stress by about 1% or 0.02 GPa, though a point, even the peak, can be some 6% high where the crystal is about to give way. The highest point was then nudged, within that symmetry, and relaxed again more tightly. A fall of under 2% or 0.1 GPa isn't counted as a peak. The peak is the highest calculated point, so its strain can be off by half a step, and its stress can be about 2% low. HSE06 is a single point at r²SCAN's peak, on 8 k-points. Its stress is the slope of its energy along that path, with r²SCAN's change to the finer mesh added, so it only estimates its own peak. The runs had collinear spin, from a moment on the guest. With no load, the cell was also relaxed from a shake, which found nothing over 0.015 eV lower. It was then relaxed with each unlike bond of the guest pulled open by 1 Å, which led to a form that is 0.27 eV lower, and was kept. The pure host's path, on its own usual k-mesh, was tested near its highest stress, and further back if it was unstable there. The test took the phonons by finite displacements (Phonopy), at the 16 wavevectors of a supercell of 32 atoms with 54 k-points, and long waves in every direction from the elastic constants under that stress. It misses instabilities at other wavevectors, and any that has healed by that strain. Wavevectors are in the conventional cell's reciprocal vectors. Gaps are those on the k-mesh. There is no spin–orbit coupling, zero-point motion or temperature.", "known_errors": "Values of this sort haven't been checked against measurements. In a sample of cases, a finer k-mesh with less smearing moved most peaks by under 1%, but several metals' by up to 7%. Where a curve pauses, the mesh can also decide whether that pause counts as the first peak, and so change the value severalfold. Single points in a second code, our DFT code, on the same structures gave most peak stresses within 2%, and all over 1 GPa within 6%. Where PBEsol's peak was estimated in the same way as HSE06's, as a test, it missed that functional's own by 1% at the median, but by over 10% in a few cases. With free carriers the first slope is less certain than the peak. On the finer mesh with less smearing it rose by 6% with B in Si, though it didn't move with Si in AlN.", "doubts": ["Some of these results are doubtful; see the notes after them."], "how_the_path_ends": {"r2SCAN, PBEsol and RPBE": "The stress passes through a smooth peak."}, "earlier_instability": "Whether a distortion that the path forbids sets in earlier wasn't tested. In r²SCAN, in the pure host, no tested phonon or long wave is clearly unstable at a strain of 15.0%, where the stress is 99% of its highest.", "pure_host_peak_stress_on_the_same_k_points_GPa": {"r2SCAN": 12.6, "PBEsol": 12.5, "RPBE": 9.3}, "change_from_the_pure_host_percent": {"PBEsol": -28.0, "RPBE": -31.6}, "agreement_on_the_change": "The methods agree on the sign. They span 11.3 percentage points, or 42% of their mean size.", "unstrained_crystal": {"space_group": "R3m (160)", "conventional_cell_to_which_the_indices_refer_as_a_mean_over_the_supercell": {"r2SCAN": {"a_ang": 5.81, "alpha": 88.21, "beta": 88.21, "gamma": 88.21}, "PBEsol": {"a_ang": 5.755, "alpha": 88.56, "beta": 88.56, "gamma": 88.56}, "RPBE": {"a_ang": 5.91, "alpha": 88.31, "beta": 88.31, "gamma": 88.31}}, "volume_that_the_guest_adds_good_to_about_1_r2SCAN_ang3": -20.5, "guest_moment_r2SCAN_muB": 0.23, "structure_r2SCAN": {"cell_ang": [[-4.043, -2.334, 6.914], [4.043, -2.334, 6.914], [0.0, 4.669, 6.914]], "atoms_ang": ["P 0.000 0.000 2.956", "In 0.000 2.378 3.580", "P 0.000 2.832 6.138", "In 2.059 -1.189 3.580", "P 2.453 -1.416 6.138", "In 2.053 1.185 6.909", "P 2.049 1.183 9.457", "In -2.059 -1.189 3.580", "P -2.453 -1.416 6.138", "In -2.053 1.185 6.909", "P -2.049 1.183 9.457", "In 0.000 -2.371 6.909", "P 0.000 -2.365 9.457", "In 0.000 0.000 10.277", "P 0.000 0.000 12.817", "C 0.000 0.000 -0.585"]}}, "path_r2SCAN": {"columns": ["strain_percent", "stress_GPa", "energy_meV_per_atom", "volume_change_percent", "strain_along_x_percent", "strain_along_y_percent", "the_In–P_bond_that_stretches_most_ang", "gap_eV", "moment_muB_per_cell"], "rows": ["0.0 | -0.01 | 0.0 | 0.0 | 0.0 | 0.0 | 2.541 | 0.0 | 0.63", "1.0 | 0.82 | 0.6 | 0.5 | -0.2 | -0.2 | 2.555 | 0.0 | 0.71", "2.5 | 2.1 | 3.9 | 1.4 | -0.6 | -0.6 | 2.579 | 0.0 | 0.74", "5.0 | 4.21 | 15.9 | 2.9 | -1.0 | -1.0 | 2.623 | 0.0 | 0.77", "7.5 | 6.12 | 35.3 | 4.6 | -1.4 | -1.4 | 2.674 | 0.0 | 0.79", "10.0 | 7.75 | 61.1 | 6.4 | -1.6 | -1.6 | 2.736 | 0.0 | 0.83", "12.5 | 9.04 | 92.2 | 8.3 | -1.9 | -1.9 | 2.81 | 0.0 | 0.85", "15.0 | 9.88 | 127.1 | 10.4 | -2.0 | -2.0 | 2.9 | 0.0 | 0.83", "18.1 | 9.95 | 172.9 | 13.8 | -1.8 | -1.8 | 3.064 | 0.0 | 0.62"]}, "at_the_highest_stress_r2SCAN": {"space_group": "R3m (160)", "stresses_xx_yy_zz_yz_xz_xy_GPa_tension_positive": [0.0, 0.0, 10.0, 0.0, 0.0, 0.0], "bonds_in_the_cell_with_their_lengths_unstrained_and_here_ang": ["1 In–P: 2.54 to 2.97", "3 In–P: 2.55 to 2.90", "3 In–P: 2.60 to 2.85", "6 In–P: 2.52 to 2.56", "3 In–P: 2.50 to 2.53", "3 In–P: 2.51 to 2.54", "3 In–P: 2.46 to 2.45", "3 C–P: 1.85 to 1.84"], "structure": {"cell_ang": [[-3.965, -2.289, 8.066], [3.965, -2.289, 8.066], [0.0, 4.579, 8.066]], "atoms_ang": ["P 0.000 0.000 3.655", "In 0.000 2.380 4.232", "P 0.000 2.753 7.055", "In 2.061 -1.190 4.232", "P 2.384 -1.376 7.055", "In 2.049 1.183 8.110", "P 2.031 1.173 11.012", "In -2.061 -1.190 4.232", "P -2.384 -1.376 7.055", "In -2.049 1.183 8.110", "P -2.031 1.173 11.012", "In 0.000 -2.366 8.110", "P 0.000 -2.345 11.012", "In 0.000 0.000 11.955", "P 0.000 0.000 14.927", "C 0.000 0.000 -0.777"]}}, "gaps_there_on_HSE06's_mesh_eV": {"HSE06": 0.0, "r2SCAN": 0.0}, "notes_on_the_results": {"doubts": ["HSE06's estimate is rough, since on its coarser k-mesh the same estimate of r²SCAN's own stress is 8% off.", "In PBEsol the cell's moment is under 0.5 μB with no load and under 0.5 at the highest stress, where r²SCAN starts with 0.6, so it may follow another magnetic state.", "In RPBE the cell's moment is under 0.5 μB with no load and under 0.5 at the highest stress, where r²SCAN starts with 0.6, so it may follow another magnetic state.", "The guest's cell distorts with no load, and only one of that distortion's orientations to the load was followed."]}, "run_times": ["r²SCAN relaxation of the crystal, in VASP, 2 runs (2 atoms): 41 to 186 s each on 16 vCPUs (AMD EPYC, Intel Xeon).", "r²SCAN relaxations of the crystal with its guest, in VASP (16 atoms): 1,367 s on 32 vCPUs (AMD EPYC).", "r²SCAN relaxation of the crystal, in VASP (16 atoms): 3,784 s on 32 vCPUs (Intel Xeon).", "r²SCAN relaxations along the path, in VASP, 9 runs (16 atoms): 1,265 to 5,604 s each on 32 vCPUs (AMD EPYC, Intel Xeon).", "r²SCAN relaxations along the path, in VASP, 3 runs (2 atoms): 285 to 1,299 s each on 16 vCPUs (AMD EPYC).", "r²SCAN phonons and stiffness of the unstrained crystal, in VASP (32 atoms): 2,566 s on 32 vCPUs (AMD EPYC).", "r²SCAN phonons and stiffness of the strained crystal, in VASP (32 atoms): 4,723 s on 32 vCPUs (AMD EPYC).", "HSE06 single point at the peak, in VASP (16 atoms): 3,844 s on 32 vCPUs (AMD EPYC).", "r²SCAN single point at the peak, in VASP (16 atoms): 129 s on 32 vCPUs (AMD EPYC).", "PBEsol relaxation of the crystal, in VASP (16 atoms): 4,069 s on 32 vCPUs (AMD EPYC).", "PBEsol relaxations along the path, in VASP, 5 runs (16 atoms): 1,303 to 1,584 s each on 32 vCPUs (AMD EPYC, Intel Xeon).", "PBEsol relaxation of the crystal, in VASP (2 atoms): 33 s on 16 vCPUs (AMD EPYC).", "PBEsol relaxations along the path, in VASP (2 atoms): 421 s on 16 vCPUs (AMD EPYC).", "RPBE relaxation of the crystal, in VASP (16 atoms): 4,052 s on 32 vCPUs (AMD EPYC).", "RPBE relaxations along the path, in VASP, 6 runs (16 atoms): 1,233 to 1,996 s each on 32 vCPUs (AMD EPYC, Intel Xeon).", "RPBE relaxation of the crystal, in VASP (2 atoms): 25 s on 16 vCPUs (Intel Xeon).", "RPBE relaxations along the path, in VASP (2 atoms): 306 s on 16 vCPUs (AMD EPYC)."]}